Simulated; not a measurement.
{"material": "Pnnm OsP₂(101) on Cmcm BaZnOS(010)", "family": "junctions of semiconductors and insulators", "design": {"substrate": "BaZnOS", "film": "OsP2", "fit": 1}, "method": "One abrupt interface between two stoichiometric slabs in vacuum, at 0 K, with the film strained to the substrate. Indices are on the axes of each space group's standard setting. Each crystal was relaxed beforehand in r²SCAN+rVV10 in VASP. The learned potential PET-MAD ranked its faces and endings, and with D3 chose the arrangement, and but for magnetic metals and some other magnets set the film's thinning and inner displacements and each slab's far face, which DFT holds as they are. r²SCAN+rVV10 in our DFT code (PAW, 480 eV, dipole correction) relaxed up to 6 Å on each side of the interface, and the same atoms of each slab alone, for up to three pairs of endings. The values are those of the pair with the highest work of separation less the cost of its two cuts, which is the potential's less what the bare slabs gain in DFT. Band edges are those of the unstrained bulk crystals in HSE06, plus any spin–orbit shift from r²SCAN in VASP, lined up by the atoms' potentials in each slab's middle, and followed to the interface along any field there.", "check_against_measurements": {"summary": "The valence offsets were compared with published measurements on 103 pairs, whatever face was measured, and the conduction offsets on 40, many of them derived from measured gaps. They were 0.91 and 0.93 eV off (root mean square). Half of the valence offsets were within 0.38 eV, but 19 missed by over 1 eV, and the worst by 3.9 eV. Sorted afterwards, those with a face that is said to be made neutral by a partly filled plane, or with a warning of a field, did no better than predicting no change, and those with a gap of over 6 eV were about 1.2 eV off. The work and the dipole are unchecked. About a fifth of the library was added after this comparison: most of its magnets, ordered alloys and semimetals, every crystal of over 24 atoms, and those with Pr, Nd or a noble gas.", "properties": {"valence offset": {"bar": "missed, with a mean error in a change of 0.92 eV, against a bar of 0.35 and 1.76 for predicting no change", "least_change_taken_as_resolved": "0.95 eV"}, "conduction offset": {"bar": "missed, with a mean error in a change of 0.70 eV, against a bar of 0.35 and 1.42 for predicting no change", "least_change_taken_as_resolved": "0.95 eV"}}}, "known_limit": "Our DFT code often warns that a k-mesh, which is shifted off Γ, lacks the crystal's symmetry. For 107 bulk crystals with that warning, the HSE06 gaps were within 0.1 eV of VASP's. Its effect on the slabs is untested.", "warnings": ["Nothing tests how far the two crystals would react in time, or whether this interface could be grown. Other faces, endings or oxygen contents can give very different values."], "caution": "Some of these results are doubtful; see the notes after them.", "substrate": {"formula": "BaZnOS", "space_group": "Cmcm", "lattice_lengths_A": [3.932, 12.838, 6.094], "face": "(010)", "cells_in_the_ending": 1, "outer_planes_before_relaxing": "S, BaZn at 1.2 Å, O₂ at 2.5 Å", "on_the_relaxed_bare_face": "each element's outermost atom lies at a depth of 0.0 Å for S, 1.2 Å for Zn, 1.2 Å for Ba and 2.5 Å for O", "hse06_gap_eV": 3.38, "r2scan_rvv10_gap_without_spin_orbit_coupling_eV": 2.62, "spin_orbit_coupling_included": true, "bare_ionisation_energy_eV": 6.26, "bare_electron_affinity_eV": 2.89}, "film": {"formula": "OsP2", "space_group": "Pnnm", "lattice_lengths_A": [5.088, 5.895, 2.931], "face": "(101)", "cells_in_the_ending": 1, "outer_planes_before_relaxing": "P₂, Os₂ at 0.4 Å, P₂ at 0.8 Å, P₂ at 2.5 Å", "on_the_relaxed_bare_face": "each element's outermost atom lies at a depth of 0.0 Å for P and 0.4 Å for Os", "note": "The lattice lengths are the unstrained crystal's, and the bare levels the strained film's.", "hse06_gap_eV": 1.38, "r2scan_rvv10_gap_without_spin_orbit_coupling_eV": 0.92, "spin_orbit_coupling_included": true, "bare_ionisation_energy_eV": 5.74, "bare_electron_affinity_eV": 4.36}, "fit": "2 cells of OsP₂(101) on 3 of BaZnOS(010), with [010] along [001], in 71.9 Å² and 180 atoms; the film is strained by +3.4% and +0.4% in the plane and +0.2% along its normal", "values": {"valence_offset_eV": 1.59, "conduction_offset_eV": -0.41, "work_of_separation_J_per_m2": 1.04, "shortest_distance_across_A": 2.3, "interface_dipole_eV": 1.07, "alignment": "straddling (type I), with the lower conduction edge in OsP₂ and the higher valence edge in OsP₂"}, "standard_errors": {}, "definitions": {"valence_offset_eV": "The film's valence edge less the substrate's.", "conduction_offset_eV": "The film's conduction edge less the substrate's.", "work_of_separation_J_per_m2": "The energy to part the interface into two relaxed slabs, with the film still strained.", "shortest_distance_across_A": "The shortest distance between an atom of the substrate and one of the film.", "interface_dipole_eV": "How far joining raises the film's levels against the substrate's, from where a common vacuum level puts them."}, "search": ["the learned potential PET-MAD, with D3's dispersion, relaxed 32 placings, and has a work of separation of 0.82 J/m² for this one", "BaZnOS ends, before relaxing and in one cell of its face, in S, BaZn at 1.2 Å, O₂ at 2.5 Å", "OsP₂ ends, before relaxing and in one cell of its face, in P₂, Os₂ at 0.4 Å, P₂ at 0.8 Å, P₂ at 2.5 Å"], "other_endings": [], "bonding": "shortest distance across 2.30 Å (P–S, the film's atom first); contacts within 1.17 times their covalent radii and 0.7 Å of both atoms' shortest: P–S 1.4 per nm² at 2.30 Å, Os–S 2.8 per nm² at 2.52–2.58 Å, P–Ba 4.2 per nm² at 3.30–3.67 Å, Os–Ba 2.8 per nm² at 3.54–3.95 Å", "structure": {"cell_A": [[0.0, 6.094, 0.0], [-11.796, 0.0, 0.0], [0.0, 0.0, 53.76]], "symbols": "S Ba Zn O O Zn Ba S S Ba Zn O O Zn Ba S S Ba Zn O O Zn Ba S S Ba Zn O O Zn Ba S S Ba Zn O O Zn Ba S S Ba Zn O O Zn Ba S S Ba Zn O O Zn Ba S S Ba Zn O O Zn Ba S S Ba Zn O O Zn Ba S P P Os Os P P P P Os Os P P P P Os Os P P P P Os Os P P P P Os Os P P P P Os Os P P P P Os Os P P P P Os Os P P P P Os Os P P P P Os Os P P P P Os Os P P P P Os Os P P P P Os Os P P P P Os Os P P P P Os Os P P P P Os Os P P P P Os Os P P P P Os Os P P", "substrate_atoms": 72, "positions_from_the_learned_potential_A": [[-5.9, 1.52, 6.54], [-5.9, 4.57, 7.71], [-7.87, 1.52, 7.71], [-7.87, 3.07, 9.0], [-7.87, 6.06, 8.99], [-3.93, 4.57, 10.29], [-5.89, 1.53, 10.35], [-5.9, 4.57, 11.49], [-7.86, 1.52, 12.94], [-7.86, 4.57, 14.05], [-5.9, 1.52, 14.16], [-5.9, 3.05, 15.42], [-5.9, 0.0, 15.42], [-5.9, 4.57, 16.69], [-3.93, 1.52, 16.79], [-7.86, 4.57, 17.9], [-5.87, 1.52, 19.39], [-5.89, 4.56, 20.49], [-7.86, 1.55, 20.57], [-7.96, 3.08, 21.81], [-7.83, 0.06, 21.85], [-3.89, 4.53, 23.23], [-5.85, 1.39, 23.34], [-6.01, 4.37, 24.26], [-1.97, 1.52, 6.54], [-1.96, 4.57, 7.71], [-3.93, 1.52, 7.71], [-3.94, 3.07, 9.0], [-3.93, 6.06, 8.99], [-0.0, 4.57, 10.29], [-1.96, 1.53, 10.35], [-1.97, 4.57, 11.49], [-3.93, 1.52, 12.94], [-3.93, 4.57, 14.05], [-1.97, 1.52, 14.16], [-1.97, 3.05, 15.42], [-1.97, 0.0, 15.42], [-1.97, 4.57, 16.69], [-0.0, 1.52, 16.79], [-3.93, 4.57, 17.9], [-2.0, 1.53, 19.37], [-1.98, 4.57, 20.44], [-3.94, 1.51, 20.65], [-3.92, 3.03, 21.94], [-3.93, 6.08, 21.95], [-0.01, 4.61, 22.97], [-1.94, 1.49, 23.2], [-1.81, 4.49, 24.29], [-9.83, 1.52, 6.54], [-9.83, 4.57, 7.71], [-0.0, 1.52, 7.71], [-0.0, 3.07, 9.0], [-0.0, 6.06, 8.99], [-7.86, 4.57, 10.29], [-9.83, 1.53, 10.35], [-9.83, 4.57, 11.49], [-11.8, 1.52, 12.94], [-11.8, 4.57, 14.05], [-9.83, 1.52, 14.16], [-9.83, 3.05, 15.42], [-9.83, 0.0, 15.42], [-9.83, 4.57, 16.69], [-7.86, 1.52, 16.79], [-11.8, 4.57, 17.9], [-9.81, 1.53, 19.31], [-9.83, 4.6, 20.4], [-11.78, 1.55, 20.51], [-11.74, 3.05, 21.78], [-0.02, 0.05, 21.77], [-7.89, 4.6, 23.05], [-9.8, 1.6, 23.22], [-9.89, 4.68, 24.16], [-0.17, 2.54, 47.22], [-9.02, 3.94, 47.22], [-0.96, 4.67, 46.83], [-9.8, 1.81, 46.83], [-7.58, 0.94, 46.72], [-10.52, 5.54, 46.72], [-10.44, 2.49, 44.79], [-7.5, 3.99, 44.79], [-11.15, 4.77, 44.39], [-8.2, 1.71, 44.39], [-0.08, 0.93, 43.99], [-8.93, 5.55, 43.99], [-8.93, 2.5, 42.29], [-0.08, 3.98, 42.29], [-9.65, 4.76, 41.88], [-0.81, 1.71, 41.88], [-10.37, 0.93, 41.46], [-7.43, 5.54, 41.47], [-7.46, 2.5, 39.74], [-10.41, 3.98, 39.75], [-8.18, 4.76, 39.33], [-11.13, 1.71, 39.33], [-8.9, 0.93, 38.92], [-0.06, 5.54, 38.92], [-0.09, 2.5, 37.2], [-8.94, 3.98, 37.2], [-0.82, 4.76, 36.79], [-9.66, 1.71, 36.79], [-7.43, 0.93, 36.38], [-10.38, 5.54, 36.38], [-10.42, 2.5, 34.65], [-7.47, 3.98, 34.66], [-11.14, 4.76, 34.25], [-8.19, 1.71, 34.25], [-0.06, 0.93, 33.83], [-8.91, 5.54, 33.83], [-8.95, 2.5, 32.11], [-0.1, 3.98, 32.11], [-9.67, 4.76, 31.7], [-0.82, 1.71, 31.7], [-10.39, 0.93, 31.29], [-7.44, 5.54, 31.29], [-7.46, 2.49, 29.59], [-10.4, 3.96, 29.57], [-8.18, 4.75, 29.17], [-11.14, 1.7, 29.19], [-8.9, 0.93, 28.76], [-0.03, 5.52, 28.76], [-11.78, 2.51, 26.87], [-8.83, 3.93, 26.97], [-6.6, 4.82, 26.66], [-9.58, 1.63, 26.73], [-7.41, 0.94, 26.31], [-10.33, 5.52, 26.27], [-6.07, 2.54, 47.22], [-3.12, 3.94, 47.22], [-6.86, 4.67, 46.83], [-3.91, 1.81, 46.83], [-1.68, 0.94, 46.72], [-4.63, 5.54, 46.72], [-4.55, 2.49, 44.79], [-1.6, 3.99, 44.79], [-5.25, 4.77, 44.39], [-2.31, 1.71, 44.39], [-5.98, 0.93, 43.99], [-3.04, 5.55, 43.99], [-3.03, 2.5, 42.29], [-5.98, 3.98, 42.29], [-3.76, 4.76, 41.88], [-6.7, 1.71, 41.88], [-4.47, 0.93, 41.46], [-1.53, 5.54, 41.47], [-1.56, 2.5, 39.74], [-4.51, 3.98, 39.75], [-2.29, 4.76, 39.33], [-5.23, 1.71, 39.33], [-3.0, 0.93, 38.92], [-5.96, 5.54, 38.92], [-5.99, 2.5, 37.2], [-3.04, 3.98, 37.2], [-6.71, 4.76, 36.79], [-3.76, 1.71, 36.79], [-1.53, 0.93, 36.38], [-4.49, 5.54, 36.38], [-4.52, 2.5, 34.65], [-1.57, 3.98, 34.66], [-5.25, 4.76, 34.25], [-2.29, 1.71, 34.25], [-5.96, 0.93, 33.83], [-3.02, 5.54, 33.83], [-3.05, 2.5, 32.11], [-6.0, 3.98, 32.11], [-3.78, 4.76, 31.7], [-6.72, 1.71, 31.7], [-4.49, 0.93, 31.29], [-1.55, 5.54, 31.29], [-1.54, 2.5, 29.6], [-4.51, 3.97, 29.6], [-2.28, 4.75, 29.19], [-5.24, 1.72, 29.2], [-3.0, 0.95, 28.82], [-5.95, 5.53, 28.78], [-5.9, 2.49, 26.93], [-2.98, 3.96, 27.01], [-0.81, 4.83, 26.7], [-3.68, 1.65, 26.77], [-1.51, 0.96, 26.45], [-4.42, 5.63, 26.52]], "relaxed_positions_A": [[-5.9, 1.52, 6.54], [-5.9, 4.57, 7.71], [-7.87, 1.52, 7.71], [-7.87, 3.07, 9.0], [-7.87, 6.06, 8.99], [-3.93, 4.57, 10.29], [-5.89, 1.53, 10.35], [-5.9, 4.57, 11.49], [-7.86, 1.52, 12.94], [-7.86, 4.57, 14.05], [-5.9, 1.52, 14.16], [-5.9, 3.05, 15.42], [-5.9, 0.0, 15.42], [-5.9, 4.57, 16.69], [-3.93, 1.52, 16.79], [-7.86, 4.57, 17.9], [-5.86, 1.53, 19.4], [-5.87, 4.57, 20.54], [-7.83, 1.57, 20.6], [-7.94, 3.11, 21.82], [-7.82, 0.09, 21.88], [-3.86, 4.53, 23.26], [-5.84, 1.41, 23.42], [-5.98, 4.41, 24.28], [-1.97, 1.52, 6.54], [-1.96, 4.57, 7.71], [-3.93, 1.52, 7.71], [-3.94, 3.07, 9.0], [-3.93, 6.06, 8.99], [-0.0, 4.57, 10.29], [-1.96, 1.53, 10.35], [-1.97, 4.57, 11.49], [-3.93, 1.52, 12.94], [-3.93, 4.57, 14.05], [-1.97, 1.52, 14.16], [-1.97, 3.05, 15.42], [-1.97, 0.0, 15.42], [-1.97, 4.57, 16.69], [0.0, 1.52, 16.79], [-3.93, 4.57, 17.9], [-2.01, 1.52, 19.37], [-1.98, 4.56, 20.45], [-3.94, 1.51, 20.68], [-3.9, 3.03, 21.95], [-3.91, 6.07, 21.96], [0.01, 4.59, 22.94], [-1.91, 1.47, 23.18], [-1.76, 4.46, 24.28], [-9.83, 1.52, 6.54], [-9.83, 4.57, 7.71], [-0.0, 1.52, 7.71], [-0.0, 3.07, 9.0], [-0.0, 6.06, 8.99], [-7.86, 4.57, 10.29], [-9.83, 1.53, 10.35], [-9.83, 4.57, 11.49], [-11.8, 1.52, 12.94], [-11.8, 4.57, 14.05], [-9.83, 1.52, 14.16], [-9.83, 3.05, 15.42], [-9.83, 0.0, 15.42], [-9.83, 4.57, 16.69], [-7.86, 1.52, 16.79], [-11.8, 4.57, 17.9], [-9.79, 1.54, 19.31], [-9.81, 4.6, 20.4], [-11.78, 1.54, 20.48], [-11.73, 3.06, 21.74], [-0.0, 0.04, 21.74], [-7.88, 4.63, 23.07], [-9.82, 1.6, 23.18], [-9.89, 4.69, 24.16], [-0.24, 2.52, 47.22], [-9.08, 3.93, 47.22], [-1.02, 4.65, 46.83], [-9.87, 1.79, 46.83], [-7.64, 0.92, 46.72], [-10.59, 5.52, 46.71], [-10.51, 2.48, 44.79], [-7.56, 3.97, 44.79], [-11.22, 4.75, 44.39], [-8.27, 1.69, 44.39], [-0.15, 0.91, 43.99], [-9.0, 5.53, 43.99], [-8.99, 2.48, 42.28], [-0.15, 3.96, 42.29], [-9.72, 4.74, 41.88], [-0.87, 1.69, 41.88], [-10.44, 0.92, 41.46], [-7.49, 5.52, 41.46], [-7.52, 2.48, 39.74], [-10.47, 3.96, 39.74], [-8.25, 4.74, 39.33], [-11.2, 1.69, 39.33], [-8.97, 0.92, 38.92], [-0.12, 5.52, 38.92], [-0.16, 2.48, 37.2], [-9.0, 3.96, 37.2], [-0.88, 4.74, 36.79], [-9.73, 1.69, 36.79], [-7.5, 0.92, 36.37], [-10.45, 5.52, 36.37], [-10.48, 2.48, 34.65], [-7.53, 3.96, 34.65], [-11.21, 4.74, 34.24], [-8.26, 1.69, 34.24], [-0.13, 0.92, 33.83], [-8.98, 5.52, 33.83], [-9.01, 2.48, 32.11], [-0.17, 3.96, 32.11], [-9.74, 4.74, 31.7], [-0.89, 1.69, 31.7], [-10.46, 0.92, 31.28], [-7.51, 5.52, 31.29], [-7.54, 2.47, 29.57], [-10.47, 3.95, 29.56], [-8.24, 4.72, 29.16], [-11.22, 1.69, 29.17], [-8.98, 0.89, 28.77], [-0.1, 5.52, 28.75], [-11.81, 2.51, 26.87], [-8.85, 3.92, 26.96], [-6.65, 4.81, 26.68], [-9.6, 1.61, 26.71], [-7.48, 0.94, 26.28], [-10.37, 5.49, 26.26], [-6.13, 2.52, 47.22], [-3.19, 3.93, 47.22], [-6.92, 4.65, 46.83], [-3.97, 1.79, 46.83], [-1.74, 0.92, 46.72], [-4.69, 5.52, 46.71], [-4.61, 2.48, 44.79], [-1.66, 3.97, 44.79], [-5.32, 4.75, 44.39], [-2.37, 1.69, 44.39], [-6.05, 0.91, 43.99], [-3.1, 5.53, 43.99], [-3.1, 2.48, 42.28], [-6.05, 3.96, 42.29], [-3.82, 4.74, 41.88], [-6.77, 1.69, 41.88], [-4.54, 0.92, 41.46], [-1.59, 5.52, 41.46], [-1.63, 2.48, 39.74], [-4.58, 3.96, 39.74], [-2.35, 4.74, 39.33], [-5.3, 1.69, 39.33], [-3.07, 0.92, 38.92], [-6.02, 5.52, 38.92], [-6.05, 2.48, 37.2], [-3.11, 3.96, 37.2], [-6.78, 4.74, 36.79], [-3.83, 1.69, 36.79], [-1.6, 0.92, 36.37], [-4.55, 5.52, 36.37], [-4.58, 2.48, 34.65], [-1.64, 3.96, 34.65], [-5.31, 4.74, 34.24], [-2.36, 1.69, 34.24], [-6.03, 0.92, 33.83], [-3.08, 5.52, 33.83], [-3.12, 2.48, 32.11], [-6.06, 3.96, 32.11], [-3.84, 4.74, 31.7], [-6.79, 1.69, 31.7], [-4.56, 0.92, 31.28], [-1.61, 5.52, 31.29], [-1.62, 2.48, 29.58], [-4.59, 3.96, 29.59], [-2.36, 4.73, 29.16], [-5.32, 1.71, 29.18], [-3.07, 0.92, 28.84], [-6.03, 5.54, 28.79], [-5.93, 2.5, 26.93], [-3.0, 3.93, 26.99], [-0.85, 4.83, 26.67], [-3.72, 1.62, 26.75], [-1.57, 0.96, 26.42], [-4.46, 5.61, 26.53]], "largest_force_eV_per_A": 0.105}, "notes_on_the_results": {"warnings": ["Alone, the slab of OsP₂ has states deep in its gap, as a face that isn't fully reconstructed does. Its bare levels, the dipole and the work may therefore be far from a real surface's, and so may the line-up where the crystals hardly bond.", "The joined cell has next to no gap in r²SCAN, so the offsets depend on how the states there are filled."]}, "run_times": ["structure search with the learned potential PET-MAD and D3 (180 atoms): 513 s on 16 vCPUs (AMD EPYC).", "r²SCAN+rVV10 potentials and edges of a bulk crystal in our DFT code, 2 runs (6 to 8 atoms): 7 to 11 s each on 16 vCPUs (AMD EPYC, Intel Xeon).", "HSE06 band edges of a bulk crystal in our DFT code, 2 runs (6 to 8 atoms): 7 to 10 s each on 16 vCPUs (AMD EPYC).", "r²SCAN+rVV10 relaxation of a slab in our DFT code, 3 runs (72 to 180 atoms): 123 to 1,173 s each on 16 vCPUs (AMD EPYC, Intel Xeon).", "r²SCAN+rVV10 single point of a slab in our DFT code, 3 runs (72 to 180 atoms): 41 to 314 s each on 16 vCPUs (AMD EPYC, Intel Xeon)."]}